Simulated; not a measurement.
{"property": "segregation of a dopant, solute or vacancy to a planar fault", "host": "Ta", "host_structure": "bcc", "fault": "coherent twin boundary on (1 1 2)", "guest": "interstitial N", "series": ["Interstitials at the coherent twin boundary on (1 1 2) in bcc Ta"], "definition": "A segregation energy is that of the cell with the guest at a site, less that with it at the reference, 7.4 Å from the fault's middle. A negative one means that the fault binds the guest. The crystal is mirrored across the boundary. As the clean fault relaxed, its two sides moved 0.5 Å sideways from the ideal structure's.", "method": "r²SCAN, with plane waves and PAW, in a fixed periodic cell of 156 sites, in which the faults lie 18 Å apart and the guest 9.3 Å from its images. The learned potential PET-MAD, which knows no charge, relaxed 18 starts, in the empty spheres near the fault and far from it. r²SCAN relaxed every atom from 5 starts, among them the potential's lowest forms, keeping each start's symmetry, with each grain's centre held sideways. The plane waves faded out smoothly about a cutoff of 510 eV, with Gaussian smearing of 0.2 eV, and energies are taken to zero width. It was relaxed on 4×4×1 k-points, and its energy is on 7×6×2 (generalised). The DFT code's search for lower electronic states ran on each final structure, on the coarser mesh, and included magnetic ones. PBEsol and RPBE repeated the main sites as single points on r²SCAN's structures, at 480 and 480 eV. The structures were scaled by 0.993 for PBEsol and 1.010 for RPBE, which brings the pure host to that functional's own volume. There is no spin–orbit coupling, and no vibration or temperature. Neighbours are listed out to 3.49 Å, or to 1.22 times the nearest one's distance if that is more.", "known_errors": "These segregation energies haven't been checked against measurements. Wider or longer cells, or denser k-meshes, moved the energies of ten substitutional solutes in nonmagnetic elemental metals by 0.005 eV (5%) on average, and at most by 0.02. Larger cells weren't tried in compounds. A search with three times the starts and no symmetry changed one of 13 cases drawn at random, none of them an interstitial, by over 0.01 eV. That was Ni in TiN, by 0.06, which can leave its site in several directions. A metal's expansion is an estimate, corrected by the finer mesh's stress and a guessed stiffness, and can differ by 0.05 Å from its relaxed structure's.", "doubts": ["This cell is narrow for an interstitial's strain in a bcc metal, and no wider one was tried.", "Some of these results are doubtful; see the notes after them."], "segregation_energy_on_the_lowest_site_found_in_the_fault's_own_layers_eV": {"r2SCAN": -0.32, "PBEsol": -0.361, "RPBE": -0.316}, "sites": [{"height_ang": -0.67, "segregation_energy_eV": {"r2SCAN": -0.32, "PBEsol": -0.361, "RPBE": -0.316}, "r2SCAN": {"neighbours_ang": "1 Ta at 2.049, 1 Ta at 2.066, 1 Ta at 2.152, 1 Ta at 2.174, 2 Ta at 2.251", "bader_charge_e": -1.84, "segregation_on_the_coarser_mesh_eV": -0.325}}, {"height_ang": -1.35, "r2SCAN": {"neighbours_ang": "1 Ta at 2.028, 1 Ta at 2.039, 1 Ta at 2.189, 1 Ta at 2.228, 1 Ta at 2.237, 1 Ta at 2.249", "bader_charge_e": -1.83, "segregation_on_the_coarser_mesh_eV": -0.023}}, {"height_ang": -2.71, "r2SCAN": {"neighbours_ang": "1 Ta at 2.018, 1 Ta at 2.026, 1 Ta at 2.212, 1 Ta at 2.228, 2 Ta at 2.237", "bader_charge_e": -1.83, "segregation_on_the_coarser_mesh_eV": 0.168}}, {"height_ang": -4.75, "segregation_energy_eV": {"r2SCAN": 0.069}, "r2SCAN": {"neighbours_ang": "2 Ta at 2.024, 1 Ta at 2.214, 1 Ta at 2.219, 2 Ta at 2.240", "bader_charge_e": -1.84, "segregation_on_the_coarser_mesh_eV": 0.062}}, {"height_ang": -7.44, "role": "the reference", "stands_at_eV": 0.0, "r2SCAN": {"neighbours_ang": "2 Ta at 2.025, 2 Ta at 2.217, 2 Ta at 2.234", "bader_charge_e": -1.84}}], "relaxation_volume_at_the_reference_from_the_cell's_pressure_r2SCAN_ang3": 6.5, "clean_fault_r2SCAN": {"energy_mJ_per_m2": 255, "expansion_along_the_normal_ang": 0.04, "volume_for_each_site_ang3": 18.09}, "perfect_crystal_r2SCAN": {"space_group": "Im-3m (229)", "unstrained_cell_to_which_the_indices_refer": {"a_ang": 3.305, "b_ang": 3.305, "c_ang": 3.305, "alpha": 90.0, "beta": 90.0, "gamma": 90.0}, "bulk_modulus_at_fixed_shape_and_sites_GPa": 200}, "structures_r2SCAN": {"about": "The atoms are those nearest the guest, in Å from it, with z along the fault's normal.", "cell_ang": [[0.0, -9.348, 0.0], [8.587, 4.674, 0.0], [0.0, 0.0, 35.15]], "at_a_height_of_-0.67_ang": ["N 0.000 0.000 0.000", "Ta -1.353 0.000 1.539", "Ta 1.258 0.000 -1.640", "Ta 1.658 0.000 1.372", "Ta -1.693 0.000 -1.364", "Ta 0.159 -2.245 -0.029", "Ta 0.159 2.245 -0.029", "Ta -2.696 2.326 0.009", "Ta -2.696 -2.326 0.009", "Ta -0.411 -2.361 2.778", "Ta -0.411 2.361 2.778", "Ta -0.831 2.333 -2.751", "Ta -0.831 -2.333 -2.751", "Ta 3.049 -2.340 -0.016", "Ta 3.049 2.340 -0.016", "Ta 0.566 0.000 4.058", "Ta 0.120 0.000 -4.159", "Ta 2.051 -2.382 -2.759", "Ta 2.051 2.382 -2.759", "Ta 4.017 0.000 -1.409", "Ta 2.451 -2.338 2.744", "Ta 2.451 2.338 2.744", "Ta -4.191 0.000 1.368", "Ta -2.338 0.000 4.154", "Ta -3.273 2.321 2.772", "Ta -3.273 -2.321 2.772", "Ta -2.730 0.000 -4.090", "Ta 1.057 4.674 -1.413", "Ta -1.241 -4.674 1.341", "Ta 2.996 0.000 -4.100"], "at_the_reference": ["N 0.000 0.000 0.000", "Ta 1.179 0.000 -1.646", "Ta -1.189 0.000 1.641", "Ta 1.799 0.000 1.293", "Ta -1.805 0.000 -1.289", "Ta -0.001 2.234 0.004", "Ta -0.001 -2.234 0.004", "Ta -0.916 2.334 -2.721", "Ta -0.916 -2.334 -2.721", "Ta 0.901 -2.336 2.727", "Ta 0.901 2.336 2.727", "Ta -2.871 2.340 0.020", "Ta -2.871 -2.340 0.020", "Ta 2.872 -2.341 -0.016", "Ta 2.872 2.341 -0.016", "Ta 1.972 -2.393 -2.754", "Ta 1.972 2.393 -2.754", "Ta 0.026 0.000 -4.147", "Ta -0.055 0.000 4.149", "Ta -1.985 2.388 2.757", "Ta -1.985 -2.388 2.757", "Ta 3.931 0.000 -1.375", "Ta -3.939 0.000 1.379", "Ta 2.789 0.000 4.060", "Ta -2.814 0.000 -4.052", "Ta 0.970 4.674 -1.352", "Ta -0.978 -4.674 1.358", "Ta 2.917 0.000 -4.098", "Ta -2.944 0.000 4.104", "Ta 3.747 -2.311 2.714"]}, "notes_on_the_results": {"doubts": ["Octahedral voids that are alike in the perfect crystal probably differ in this cell by their direction. For N and O in Mo, two such voids far from the twin differ by 0.04 eV in r²SCAN, which is 3% of the main value but can exceed a lesser site's whole energy."]}, "run_times": ["r²SCAN relaxation of the perfect crystal, in the DFT code (1 atoms): 18 s on 8 vCPUs (AMD EPYC).", "a search of a boundary's structures on the learned potential PET-MAD (26 atoms): 58 s on 16 vCPUs (AMD EPYC).", "r²SCAN relaxation of a fault, with single points of it and of the perfect crystal, in the DFT code, in which at least one calculation stopped for want of memory (26 atoms): 2,275 s on 16 vCPUs (AMD EPYC).", "a search of a guest's sites and forms on the learned potential PET-MAD (156 atoms): 49 s on 16 vCPUs (AMD EPYC).", "r²SCAN runs of the wide cell without a guest, in the DFT code, 2 runs (156 atoms): 458 to 1,662 s each on 16 vCPUs (AMD EPYC).", "r²SCAN relaxation and single point of a guest at one site, in the DFT code, 5 runs (157 atoms): 181 to 248 s each on one H100.", "PBEsol search for the perfect crystal's volume, in the DFT code (1 atoms): 7 s on 8 vCPUs (AMD EPYC).", "PBEsol single points on r²SCAN's structures, in the DFT code, 2 runs (157 atoms): 73 to 75 s each on one H100.", "RPBE search for the perfect crystal's volume, in the DFT code (1 atoms): 6 s on 8 vCPUs (AMD EPYC).", "RPBE single points on r²SCAN's structures, in the DFT code, 2 runs (157 atoms): 77 to 81 s each on one H100."]}